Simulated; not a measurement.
{"material": "P6₃/mmc BN(0001) on P4mm PbTiO₃(100)", "family": "junctions of semiconductors and insulators", "design": {"substrate": "PbTiO3", "film": "BN", "fit": 1}, "method": "One abrupt interface between two stoichiometric slabs in vacuum, at 0 K, with the film strained to the substrate. Indices are on the axes of each space group's standard setting. Each crystal was relaxed beforehand in r²SCAN+rVV10 in VASP. The learned potential PET-MAD ranked its faces and endings, and with D3 chose the arrangement, and but for magnetic metals and some other magnets set the film's thinning and inner displacements and each slab's far face, which DFT holds as they are. r²SCAN+rVV10 in our DFT code (PAW, 480 eV, dipole correction) relaxed up to 6 Å on each side of the interface, and the same atoms of each slab alone, for up to three pairs of endings. The values are those of the pair with the highest work of separation less the cost of its two cuts, which is the potential's less what the bare slabs gain in DFT. Band edges are those of the unstrained bulk crystals in HSE06, plus any spin–orbit shift from r²SCAN in VASP, lined up by the atoms' potentials in each slab's middle, and followed to the interface along any field there.", "check_against_measurements": {"summary": "The valence offsets were compared with published measurements on 103 pairs, whatever face was measured, and the conduction offsets on 40, many of them derived from measured gaps. They were 0.91 and 0.93 eV off (root mean square). Half of the valence offsets were within 0.38 eV, but 19 missed by over 1 eV, and the worst by 3.9 eV. Sorted afterwards, those with a face that is said to be made neutral by a partly filled plane, or with a warning of a field, did no better than predicting no change, and those with a gap of over 6 eV were about 1.2 eV off. The work and the dipole are unchecked. About a fifth of the library was added after this comparison: most of its magnets, ordered alloys and semimetals, every crystal of over 24 atoms, and those with Pr, Nd or a noble gas.", "properties": {"valence offset": {"bar": "missed, with a mean error in a change of 0.92 eV, against a bar of 0.35 and 1.76 for predicting no change", "least_change_taken_as_resolved": "0.95 eV"}, "conduction offset": {"bar": "missed, with a mean error in a change of 0.70 eV, against a bar of 0.35 and 1.42 for predicting no change", "least_change_taken_as_resolved": "0.95 eV"}}}, "warnings": ["Nothing tests how far the two crystals would react in time, or whether this interface could be grown. Other faces, endings or oxygen contents can give very different values."], "substrate": {"formula": "PbTiO3", "space_group": "P4mm", "lattice_lengths_A": [3.895, 3.895, 4.133], "face": "(100)", "cells_in_the_ending": 1, "outer_planes_before_relaxing": "TiO₂, PbO at 1.9 Å", "on_the_relaxed_bare_face": "each element's outermost atom lies at a depth of 0.0 Å for O, 0.2 Å for Ti and 1.8 Å for Pb", "hse06_gap_eV": 2.86, "r2scan_rvv10_gap_without_spin_orbit_coupling_eV": 2.0, "spin_orbit_coupling_included": true, "bare_ionisation_energy_eV": 6.13, "bare_electron_affinity_eV": 3.27}, "film": {"formula": "BN", "space_group": "P6_3/mmc", "lattice_lengths_A": [2.502, 2.502, 6.471], "face": "(0001)", "cells_in_the_ending": 1, "outer_planes_before_relaxing": "BN, BN at 3.2 Å", "on_the_relaxed_bare_face": "each element's outermost atom lies at a depth of 0.0 Å for B and 0.0 Å for N", "note": "The lattice lengths are the unstrained crystal's, and the bare levels the strained film's.", "hse06_gap_eV": 5.52, "r2scan_rvv10_gap_without_spin_orbit_coupling_eV": 4.72, "spin_orbit_coupling_included": false, "bare_ionisation_energy_eV": 6.55, "bare_electron_affinity_eV": 1.03}, "fit": "6 cells of BN(0001) on 2 of PbTiO₃(100), with [1-100] along [001], in 32.2 Å² and 122 atoms; the film is strained by +3.8% and −4.6% in the plane and +0.4% along its normal", "values": {"valence_offset_eV": -0.84, "conduction_offset_eV": 1.82, "work_of_separation_J_per_m2": 0.47, "shortest_distance_across_A": 2.79, "interface_dipole_eV": -0.42, "alignment": "straddling (type I), with the lower conduction edge in PbTiO₃ and the higher valence edge in PbTiO₃"}, "standard_errors": {"work_of_separation_J_per_m2": 0.05, "valence_offset_eV": 0.4, "conduction_offset_eV": 0.4, "interface_dipole_eV": 0.1, "shortest_distance_across_A": 0.25}, "definitions": {"valence_offset_eV": "The film's valence edge less the substrate's.", "conduction_offset_eV": "The film's conduction edge less the substrate's.", "work_of_separation_J_per_m2": "The energy to part the interface into two relaxed slabs, with the film still strained.", "shortest_distance_across_A": "The shortest distance between an atom of the substrate and one of the film.", "interface_dipole_eV": "How far joining raises the film's levels against the substrate's, from where a common vacuum level puts them.", "standard_errors": "Rough allowances for tied endings, a field in a slab, charge in r²SCAN's bands or a semimetal's gap on the k-mesh. They aren't statistical, and leave out the method's own error."}, "search": ["the learned potential PET-MAD, with D3's dispersion, relaxed 32 placings of 2 pairs of endings, and has a work of separation of 0.35 J/m² for this one", "PbTiO₃ ends, before relaxing and in one cell of its face, in TiO₂, PbO at 1.9 Å", "BN ends, before relaxing and in one cell of its face, in BN, BN at 3.2 Å"], "other_endings": ["in the same DFT with PbTiO₃ ending in PbO, TiO₂ at 1.9 Å, which ranks 0.11 J/m² behind: valence offset −1.63 eV, conduction offset +1.03 eV, dipole −0.21 eV and work of separation 0.37 J/m², with a bare ionisation energy of 5.13 eV for PbTiO₃ and B–O nearest across (its joined cell's furthest atom, of Pb, moved 0.19 Å)", "another pair of endings ties with the first, in this ranking or in the potential's alone, so its values could have come first"], "bonding": "shortest distance across 2.79 Å (N–Ti, the film's atom first); contacts within 1.17 times their covalent radii and 0.7 Å of both atoms' shortest: none", "structure": {"cell_A": [[0.0, 4.133, 0.0], [-7.791, 0.0, 0.0], [0.0, 0.0, 50.4]], "symbols": "Pb O Ti O O Pb O Ti O O Pb O Ti O O Pb O Ti O O Pb O Ti O O Pb O Ti O O Pb O Ti O O Pb O Ti O O Pb O Ti O O Pb O Ti O O B N B N B N B N B N B N B N B N B N B N B N B N B N B N B N B N B N B N B N B N B N B N B N B N B N B N B N B N B N B N B N B N B N B N B N B N", "substrate_atoms": 50, "positions_from_the_learned_potential_A": [[-3.89, 3.96, 6.72], [-1.95, 2.58, 6.71], [-1.94, 2.21, 8.56], [-1.95, 0.44, 8.57], [-3.9, 2.58, 8.59], [-3.89, 4.12, 10.59], [-1.95, 2.56, 10.56], [-1.95, 2.23, 12.5], [-1.95, 0.44, 12.5], [-3.9, 2.54, 12.5], [-3.9, 0.02, 14.45], [-1.95, 2.54, 14.45], [-1.95, 2.23, 16.39], [-1.95, 0.44, 16.39], [-3.9, 2.54, 16.39], [-3.9, 0.02, 18.34], [-1.95, 2.54, 18.34], [-1.94, 2.23, 20.26], [-1.95, 0.46, 20.29], [-3.89, 2.55, 20.28], [-3.86, 0.06, 22.38], [-1.95, 2.51, 22.25], [-1.93, 2.22, 24.09], [-1.95, 0.46, 24.16], [-3.9, 2.53, 24.22], [-7.78, 3.96, 6.72], [-5.85, 2.58, 6.71], [-5.84, 2.21, 8.56], [-5.85, 0.44, 8.57], [-0.0, 2.58, 8.59], [-7.78, 4.12, 10.59], [-5.85, 2.56, 10.56], [-5.84, 2.23, 12.5], [-5.84, 0.44, 12.5], [0.0, 2.54, 12.5], [0.0, 0.02, 14.45], [-5.84, 2.54, 14.45], [-5.84, 2.23, 16.39], [-5.84, 0.44, 16.39], [0.0, 2.54, 16.39], [0.0, 0.02, 18.34], [-5.84, 2.54, 18.34], [-5.84, 2.23, 20.25], [-5.84, 0.46, 20.27], [-0.0, 2.55, 20.28], [-0.01, 0.06, 22.36], [-5.85, 2.53, 22.23], [-5.83, 2.25, 24.03], [-5.84, 0.5, 24.15], [-0.01, 2.53, 24.22], [-4.52, 2.0, 43.69], [-5.82, 2.66, 43.69], [-5.84, 2.74, 40.34], [-4.54, 2.08, 40.34], [-4.53, 2.02, 37.0], [-5.83, 2.68, 37.0], [-5.83, 2.69, 33.75], [-4.53, 2.03, 33.75], [-4.53, 1.97, 30.42], [-5.83, 2.63, 30.43], [-5.8, 2.7, 27.17], [-4.51, 2.03, 27.12], [-7.12, 2.0, 43.69], [-0.63, 2.66, 43.69], [-0.64, 2.74, 40.34], [-7.13, 2.08, 40.34], [-7.13, 2.02, 37.0], [-0.64, 2.68, 37.0], [-0.64, 2.69, 33.75], [-7.13, 2.03, 33.75], [-7.13, 1.97, 30.42], [-0.64, 2.63, 30.42], [-0.6, 2.7, 26.99], [-7.1, 2.03, 27.11], [-5.82, 4.07, 43.69], [-7.12, 0.59, 43.69], [-7.13, 0.67, 40.34], [-5.84, 0.01, 40.34], [-5.83, 4.09, 37.0], [-7.13, 0.61, 37.0], [-7.13, 0.62, 33.75], [-5.83, 4.09, 33.75], [-5.83, 4.03, 30.42], [-7.13, 0.56, 30.42], [-7.1, 0.63, 27.13], [-5.8, 4.1, 27.2], [-1.93, 2.0, 43.69], [-3.22, 2.66, 43.69], [-3.24, 2.74, 40.34], [-1.94, 2.08, 40.34], [-1.94, 2.02, 37.0], [-3.24, 2.68, 37.0], [-3.24, 2.69, 33.75], [-1.94, 2.03, 33.75], [-1.93, 1.97, 30.41], [-3.23, 2.63, 30.42], [-3.22, 2.7, 27.0], [-1.91, 2.04, 26.82], [-0.63, 4.07, 43.69], [-1.93, 0.59, 43.69], [-1.94, 0.67, 40.34], [-0.64, 0.01, 40.34], [-0.64, 4.09, 37.0], [-1.94, 0.61, 37.0], [-1.94, 0.62, 33.75], [-0.64, 4.09, 33.75], [-0.63, 4.03, 30.42], [-1.93, 0.56, 30.42], [-1.91, 0.63, 26.99], [-0.61, 4.1, 27.1], [-3.22, 4.07, 43.69], [-4.52, 0.59, 43.69], [-4.54, 0.67, 40.34], [-3.24, 0.01, 40.34], [-3.24, 4.09, 37.0], [-4.53, 0.61, 37.0], [-4.53, 0.62, 33.75], [-3.24, 4.09, 33.75], [-3.23, 4.03, 30.42], [-4.53, 0.56, 30.42], [-4.51, 0.63, 27.14], [-3.21, 4.1, 27.1]], "relaxed_positions_A": [[-3.89, 3.96, 6.72], [-1.95, 2.58, 6.71], [-1.94, 2.21, 8.56], [-1.95, 0.44, 8.57], [-3.9, 2.58, 8.59], [-3.89, 4.12, 10.59], [-1.95, 2.56, 10.56], [-1.95, 2.23, 12.5], [-1.95, 0.44, 12.5], [-3.9, 2.54, 12.5], [-3.9, 0.02, 14.45], [-1.95, 2.54, 14.45], [-1.95, 2.23, 16.39], [-1.95, 0.44, 16.39], [-3.9, 2.54, 16.39], [-3.9, 0.02, 18.34], [-1.95, 2.54, 18.34], [-1.95, 2.23, 20.26], [-1.95, 0.46, 20.29], [-3.89, 2.54, 20.28], [-3.88, 0.07, 22.37], [-1.95, 2.51, 22.25], [-1.95, 2.22, 24.09], [-1.95, 0.46, 24.14], [-3.89, 2.52, 24.21], [-7.78, 3.96, 6.72], [-5.85, 2.58, 6.71], [-5.84, 2.21, 8.56], [-5.85, 0.44, 8.57], [-0.0, 2.58, 8.59], [-7.78, 4.12, 10.59], [-5.85, 2.56, 10.56], [-5.84, 2.23, 12.5], [-5.84, 0.44, 12.5], [0.0, 2.54, 12.5], [0.0, 0.02, 14.45], [-5.84, 2.54, 14.45], [-5.84, 2.23, 16.39], [-5.84, 0.44, 16.39], [0.0, 2.54, 16.39], [0.0, 0.02, 18.34], [-5.84, 2.54, 18.34], [-5.84, 2.22, 20.25], [-5.84, 0.46, 20.28], [-0.0, 2.54, 20.29], [-0.01, 0.07, 22.37], [-5.84, 2.52, 22.24], [-5.84, 2.24, 24.04], [-5.84, 0.48, 24.13], [-0.0, 2.52, 24.21], [-4.52, 2.07, 43.59], [-5.82, 2.73, 43.59], [-5.83, 2.81, 40.24], [-4.53, 2.15, 40.24], [-4.53, 2.09, 36.9], [-5.83, 2.75, 36.9], [-5.83, 2.76, 33.65], [-4.53, 2.1, 33.65], [-4.53, 1.95, 30.39], [-5.83, 2.61, 30.39], [-5.81, 2.73, 27.18], [-4.51, 2.07, 27.14], [-7.11, 2.07, 43.59], [-0.62, 2.73, 43.59], [-0.64, 2.81, 40.24], [-7.13, 2.15, 40.24], [-7.13, 2.09, 36.9], [-0.63, 2.75, 36.9], [-0.63, 2.76, 33.65], [-7.13, 2.1, 33.65], [-7.12, 1.95, 30.39], [-0.63, 2.61, 30.38], [-0.6, 2.74, 27.02], [-7.1, 2.07, 27.12], [-5.82, 4.14, 43.59], [-7.11, 0.67, 43.59], [-7.13, 0.75, 40.24], [-5.83, 0.09, 40.24], [-5.83, 4.16, 36.9], [-7.12, 0.69, 36.9], [-7.13, 0.7, 33.65], [-5.83, 4.17, 33.65], [-5.83, 4.02, 30.39], [-7.12, 0.55, 30.39], [-7.11, 0.66, 27.13], [-5.81, 4.14, 27.19], [-1.92, 2.07, 43.59], [-3.22, 2.73, 43.59], [-3.23, 2.81, 40.24], [-1.93, 2.15, 40.24], [-1.93, 2.09, 36.9], [-3.23, 2.75, 36.9], [-3.23, 2.76, 33.65], [-1.93, 2.1, 33.65], [-1.93, 1.95, 30.38], [-3.23, 2.61, 30.38], [-3.22, 2.74, 27.03], [-1.91, 2.08, 26.87], [-0.62, 4.14, 43.59], [-1.92, 0.67, 43.59], [-1.93, 0.75, 40.24], [-0.64, 0.09, 40.24], [-0.63, 4.16, 36.9], [-1.93, 0.69, 36.9], [-1.93, 0.7, 33.65], [-0.63, 4.17, 33.65], [-0.63, 4.02, 30.38], [-1.93, 0.55, 30.38], [-1.91, 0.66, 27.0], [-0.62, 4.14, 27.09], [-3.22, 4.14, 43.59], [-4.52, 0.67, 43.59], [-4.53, 0.75, 40.24], [-3.23, 0.09, 40.24], [-3.23, 4.16, 36.9], [-4.53, 0.69, 36.9], [-4.53, 0.7, 33.65], [-3.23, 4.17, 33.65], [-3.23, 4.02, 30.38], [-4.53, 0.55, 30.39], [-4.51, 0.66, 27.14], [-3.21, 4.14, 27.1]], "largest_force_eV_per_A": 0.028}, "run_times": ["structure search with the learned potential PET-MAD and D3 (122 atoms): 392 s on 16 vCPUs (AMD EPYC).", "r²SCAN+rVV10 potentials and edges of a bulk crystal in our DFT code, 2 runs (4 to 5 atoms): 3 to 4 s each on 16 vCPUs (AMD EPYC).", "HSE06 band edges of a bulk crystal in our DFT code, 2 runs (4 to 5 atoms): 4 to 10 s each on 16 vCPUs (AMD EPYC).", "r²SCAN+rVV10 relaxation of a slab in our DFT code, 5 runs (50 to 122 atoms): 35 to 222 s each on 16 vCPUs (Intel Xeon).", "r²SCAN+rVV10 single point of a slab in our DFT code, 5 runs (50 to 122 atoms): 24 to 147 s each on 16 vCPUs (Intel Xeon)."]}